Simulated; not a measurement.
{"formula": "Tl2PdF4", "space_group": "I4/mmm", "property": "effective masses", "method": {"name": "r²SCAN without spin–orbit coupling or phonons, as the bare bands' conductivity masses, averaged over each edge's carriers at 300 K", "program": "The DFT code and BoltzTraP2 26.3.1", "known_error": "We have no test on magnets or on bands as narrow as its holes', whose masses depend strongly on the functional, and whose real carriers often hop as small polarons."}, "notes": ["A carrier's mass is the harmonic mean over directions.", "The distance to the next band is the least at one k-point, among the states within 0.1 eV of the edge.", "The masses are averaged over magnetic domains.", "Spin–orbit coupling on its heavy atoms can change the masses markedly.", "The moments are held in their order, which a real crystal may have lost at 300 K. Another order, even of nearly the same energy, can halve or double a heavy mass.", "The remaining notes are on the crystal's structure and ground state.", "r²SCAN can choose the wrong magnetic order, or give one to a crystal that really has none."], "caution": "Some of these results are doubtful; see the notes after them.", "structure": {"cell": {"a": 4.296, "c": 13.685}, "sites": [["Tl", "4e", 0, 0, 0.3529], ["Pd", "2a", 0, 0, 0], ["F", "4c", 0, 0.5, 0], ["F", "4e", 0, 0, 0.1578]], "relaxed_in": "r²SCAN", "starting_structure": "a guess, made by putting other elements into another crystal's structure, and relaxing or resizing it with learned potentials"}, "values": {"electron_mass_mₑ": 2.9, "electron_masses_by_direction_mₑ": {"in the ab plane": 2.1, "along c": 8.9}, "electron_density_of_states_mass_mₑ": 3.6, "effective_density_of_conduction_states_at_300_K_per_cm3": 1.7e+20, "distance_to_the_next_conduction_band_of_its_spin_eV": 0.31, "hole_mass_mₑ": 3.1, "hole_masses_by_direction_mₑ": {"in the ab plane": 2.5, "along c": 5.8}, "hole_density_of_states_mass_mₑ": 6.6, "effective_density_of_valence_states_at_300_K_per_cm3": 4.3e+20, "distance_to_the_next_valence_band_of_its_spin_eV": 0.22}, "ground_state": {"method": "r²SCAN", "program": "dft", "energy_above_hull_meV_per_atom": 26, "magnetic_order": "antiferromagnetic"}, "notes_on_the_results": {"notes": ["The gap of these bands, 1.80 eV, is well under HSE06's, 3.32, so their edges may be other states than the real ones, or have other shapes.", "The magnetic cell is twice as large as the crystal's primitive cell. That folds the bands, so the next band can be the same one, brought from another wavevector.", "The remaining notes are on the crystal's structure and ground state.", "Without a U, the gap in r²SCAN of a compound with moments on an open d shell can be several times too narrow."]}, "run_times": {"this_property": ["r²SCAN single point with band energies, 6 runs (14 atoms, 144 k-points, spin-polarised): from 9 s (bands at 2 k-points) to 34 s (bands at 320 k-points) on 16 vCPUs, summing to 2.1 min.", "BoltzTraP2, band interpolation and Boltzmann transport (14 atoms, 8 bands, 525 irreducible k-points): 5 s on 4 vCPUs (AMD EPYC).", "Together these used 33 vCPU-minutes."]}}